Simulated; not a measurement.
{"material": "Im-3m Ta(110) on Fm-3m CaF₂(111)", "family": "metals on semiconductors and insulators", "design": {"substrate": "CaF2", "film": "Ta", "fit": 1}, "method": "One abrupt interface between two stoichiometric slabs in vacuum, at 0 K, with the film strained to the substrate. Indices are on the axes of each space group's standard setting. Each crystal was relaxed beforehand in r²SCAN+rVV10 in VASP. The learned potential PET-MAD ranked its faces and endings, and with D3 chose the arrangement, and but for magnetic metals and some other magnets set the film's thinning and inner displacements and each slab's far face, which DFT holds as they are. r²SCAN+rVV10 in our DFT code (PAW, 480 eV, dipole correction) relaxed up to 6 Å on each side of the interface, and the same atoms of each slab alone, for up to three pairs of endings. The values are those of the pair with the highest work of separation less the cost of its two cuts, which is the potential's less what the bare slabs gain in DFT. Band edges are those of the unstrained bulk crystals in HSE06, plus any spin–orbit shift from r²SCAN in VASP, lined up by the atoms' potentials in each slab's middle, and followed to the interface along any field there.", "check_against_measurements": {"summary": "The barriers were compared with published measurements on 249 pairs, whatever face was measured and with a pair's two barriers related by its measured gap, and were 0.45 eV off for electrons and 0.53 for holes (root mean square), with the largest misses on wide gaps. Their differences between two substrates under one metal beat predicting none, though for electrons only narrowly without the gaps of over 5 eV, but those between two metals on one substrate didn't: they were 0.44 eV off against 0.38, though 70% of those measured at 0.2 eV or more had the right sign. The works were compared with those of 62 pairs, mostly from liquid drops on ceramics or glass and then raised by 28% (the median by which the solid metals' calculated surface energies exceed their liquids' measured surface tensions), and were 0.76 J/m² too high on average, most of all on nitrides, SiC and diamond, and their differences were worse than predicting none (1.04 against 0.54 J/m²). The dipole is unchecked. Where two metals' barriers were calculated to differ by 0.65 eV or more, the measured difference was typically a third of that, so a ranking of metals is the calculation's, and may not hold in real contacts. The 25 electron barriers that were calculated at 0.6 eV or less, with 1.5 eV or more for holes, were 0.5 eV too low on average. About a fifth of the library was added after this comparison: most of its magnets, ordered alloys and semimetals, every crystal of over 24 atoms, and those with Pr, Nd or a noble gas. Eleven electron barriers with those metals, seven of them Cr's, were then 0.77 eV off, or 0.43 without Cr on BN, which was 2.2 eV too low. Three more were stopped unfinished.", "properties": {"electron barrier": {"bar": "missed, with an error in a change of substrate of 0.63 eV, against a bar of 0.40 and 1.31 for predicting no change", "least_change_taken_as_resolved": "0.65 eV"}, "hole barrier": {"bar": "missed, with an error in a change of substrate of 0.80 eV, against a bar of 0.40 and 1.71 for predicting no change", "least_change_taken_as_resolved": "0.8 eV"}}, "failed": {"a barrier's change between two metals on one substrate": "an error of 0.44 eV, against a bar of 0.40 and 0.38 for predicting no change", "work of separation": "an error in a change of 1.04 J/m², against a bar of 0.45 and 0.54 for predicting no change"}}, "known_limit": "Against measurements of liquid metals on crystals with a gap, this method's works of separation did worse than predicting no change. They are those of ideal, clean faces, and can be many times the measured ones, above all on diamond, SiC and nitrides. Our DFT code often warns that a k-mesh, which is shifted off Γ, lacks the crystal's symmetry. For 107 bulk crystals with that warning, the HSE06 gaps were within 0.1 eV of VASP's. Its effect on the slabs is untested.", "warnings": ["Nothing tests how far the two crystals would react in time, or whether this interface could be grown. Other faces, endings or oxygen contents can give very different values."], "substrate": {"formula": "CaF2", "space_group": "Fm-3m", "lattice_lengths_A": [5.427, 5.427, 5.427], "face": "(111)", "cells_in_the_ending": 1, "outer_planes_before_relaxing": "F, Ca at 0.8 Å, F at 1.6 Å", "on_the_relaxed_bare_face": "each element's outermost atom lies at a depth of 0.0 Å for F and 0.8 Å for Ca", "hse06_gap_eV": 9.49, "r2scan_rvv10_gap_without_spin_orbit_coupling_eV": 7.94, "spin_orbit_coupling_included": false, "bare_ionisation_energy_eV": 9.65, "bare_electron_affinity_eV": 0.16}, "film": {"formula": "Ta", "space_group": "Im-3m", "lattice_lengths_A": [3.294, 3.294, 3.294], "face": "(110)", "cells_in_the_ending": 1, "outer_planes_before_relaxing": "Ta, Ta at 2.3 Å", "note": "The lattice lengths are the unstrained crystal's, and the bare levels the strained film's.", "bare_work_function_eV": 4.89}, "fit": "8 cells of Ta(110) on 5 of CaF₂(111), with [001] along [1-21], in 63.8 Å² and 130 atoms; the film is strained by +3.0% and +0.9% in the plane and −1.9% along its normal", "values": {"electron_barrier_eV": 2.92, "hole_barrier_eV": 6.58, "work_of_separation_J_per_m2": 0.59, "shortest_distance_across_A": 2.08, "interface_dipole_eV": 1.82}, "standard_errors": {}, "definitions": {"electron_barrier_eV": "The substrate's conduction edge less the Fermi level.", "hole_barrier_eV": "The Fermi level less the substrate's valence edge.", "work_of_separation_J_per_m2": "The energy to part the interface into two relaxed slabs, with the film still strained.", "shortest_distance_across_A": "The shortest distance between an atom of the substrate and one of the film.", "interface_dipole_eV": "How far joining raises the film's levels against the substrate's, from where a common vacuum level puts them."}, "search": ["the learned potential PET-MAD, with D3's dispersion, relaxed 32 placings, and has a work of separation of 0.96 J/m² for this one", "CaF₂ ends, before relaxing and in one cell of its face, in F, Ca at 0.8 Å, F at 1.6 Å"], "other_endings": [], "bonding": "shortest distance across 2.08 Å (Ta–F, the film's atom first); contacts within 1.17 times their covalent radii and 0.7 Å of both atoms' shortest: Ta–F 4.7 per nm² at 2.08–2.24 Å, Ta–Ca 7.8 per nm² at 3.42–3.91 Å", "structure": {"cell_A": [[0.0, 6.647, 0.0], [-9.593, -3.323, 0.0], [0.0, 0.0, 43.2]], "symbols": "F Ca F F Ca F F Ca F F Ca F F Ca F F Ca F F Ca F F Ca F F Ca F F Ca F F Ca F F Ca F F Ca F F Ca F F Ca F F Ca F F Ca F F Ca F F Ca F F Ca F F Ca F F Ca F F Ca F F Ca F F Ca F F Ca F F Ca F F Ca F F Ca F F Ca F Ta Ta Ta Ta Ta Ta Ta Ta Ta Ta Ta Ta Ta Ta Ta Ta Ta Ta Ta Ta Ta Ta Ta Ta Ta Ta Ta Ta Ta Ta Ta Ta Ta Ta Ta Ta Ta Ta Ta Ta", "substrate_atoms": 90, "positions_from_the_learned_potential_A": [[-7.67, 0.0, 7.24], [-5.75, 1.11, 8.04], [-7.67, 2.22, 8.83], [-5.76, 1.11, 10.38], [-7.68, 2.21, 11.16], [-7.67, -0.0, 11.95], [-7.67, 2.22, 13.52], [-7.67, 0.0, 14.3], [-5.76, 1.11, 15.09], [-7.67, 0.0, 16.65], [-5.76, 1.11, 17.44], [-7.67, 2.22, 18.22], [-5.73, 1.11, 19.85], [-7.69, 2.22, 20.52], [-7.63, -0.02, 21.37], [-7.77, 2.2, 22.94], [-7.63, -0.03, 23.62], [-6.02, 1.32, 24.67], [-3.83, 0.0, 7.24], [-1.92, 1.11, 8.04], [-3.83, 2.22, 8.83], [-1.92, 1.11, 10.38], [-3.84, 2.21, 11.16], [-3.84, -0.0, 11.95], [-3.84, 2.22, 13.52], [-3.84, 0.0, 14.3], [-1.92, 1.11, 15.09], [-3.84, 0.0, 16.65], [-1.92, 1.11, 17.44], [-3.84, 2.22, 18.22], [-1.93, 1.13, 19.84], [-3.84, 2.21, 20.55], [-3.78, -0.04, 21.47], [-3.88, 2.15, 22.96], [-3.81, 0.06, 23.83], [-1.85, 1.32, 24.62], [-5.75, 3.33, 7.24], [-3.84, 4.43, 8.04], [-5.75, -1.11, 8.83], [-3.84, 4.43, 10.38], [-5.76, -1.11, 11.16], [-5.76, 3.32, 11.95], [-5.76, -1.11, 13.52], [-5.76, 3.32, 14.3], [-3.84, 4.43, 15.09], [-5.76, 3.32, 16.65], [-3.84, 4.43, 17.44], [-5.76, -1.11, 18.22], [-3.84, 4.43, 19.83], [-5.73, -1.1, 20.52], [-5.78, 3.35, 21.4], [-5.65, -1.05, 23.06], [-5.84, 3.35, 23.65], [-3.9, 4.02, 24.69], [-9.59, -3.32, 7.24], [-7.67, -2.22, 8.04], [-9.59, -1.11, 8.83], [-7.67, -2.22, 10.38], [-0.0, 2.21, 11.16], [-9.59, 3.32, 11.95], [-9.59, -1.11, 13.52], [0.0, 0.0, 14.3], [-7.67, -2.22, 15.09], [0.0, 0.0, 16.65], [-7.67, -2.22, 17.44], [-9.59, -1.11, 18.22], [-7.68, -2.22, 19.84], [-0.0, 2.21, 20.52], [-0.06, 6.62, 21.42], [-9.59, -1.11, 22.88], [-9.57, -3.25, 23.74], [-7.65, -2.16, 24.49], [-1.91, 3.33, 7.24], [-9.59, 1.11, 8.04], [-1.91, 5.54, 8.83], [-9.59, 1.11, 10.38], [-1.92, 5.54, 11.16], [-1.92, 3.32, 11.95], [-1.92, 5.54, 13.52], [-1.92, 3.32, 14.3], [-9.59, 1.11, 15.09], [-1.92, 3.32, 16.65], [0.0, 4.43, 17.44], [-1.92, 5.54, 18.22], [-0.0, 4.42, 19.84], [-1.93, 5.55, 20.52], [-1.94, 3.39, 21.43], [-1.91, 5.56, 23.23], [-1.9, 3.35, 23.68], [-9.44, 0.68, 24.75], [-6.54, -1.55, 35.96], [-6.54, 3.44, 33.81], [-6.55, -1.55, 31.48], [-6.56, 3.45, 29.13], [-6.57, -1.55, 26.96], [-4.14, 3.43, 35.96], [-4.15, 1.77, 33.81], [-4.15, 3.44, 31.48], [-4.15, 1.81, 29.18], [-4.08, 3.52, 26.77], [-8.94, 3.43, 35.96], [-8.94, 1.77, 33.81], [-8.94, 3.44, 31.48], [-8.95, 1.76, 29.17], [-8.9, 3.43, 27.11], [-6.54, 1.77, 35.96], [-6.54, 0.11, 33.81], [-6.55, 1.78, 31.48], [-6.54, 0.11, 29.14], [-6.44, 1.73, 26.8], [-4.14, 0.11, 35.96], [-4.15, 5.1, 33.81], [-4.15, 0.11, 31.48], [-4.15, 5.07, 29.2], [-4.15, 0.09, 27.17], [-1.74, 5.1, 35.96], [-1.75, 3.44, 33.81], [-1.75, 5.1, 31.48], [-1.74, 3.42, 29.15], [-1.75, 5.18, 27.08], [-8.94, 0.11, 35.96], [-8.94, -1.55, 33.81], [-8.94, 0.11, 31.48], [-8.94, -1.54, 29.16], [-9.06, 0.16, 26.83], [-1.74, 1.77, 35.96], [-1.75, 0.11, 33.81], [-1.75, 1.78, 31.48], [-1.74, 0.12, 29.2], [-1.78, 1.64, 26.77]], "relaxed_positions_A": [[-7.67, 0.0, 7.24], [-5.75, 1.11, 8.04], [-7.67, 2.22, 8.83], [-5.76, 1.11, 10.38], [-7.68, 2.21, 11.16], [-7.67, -0.0, 11.95], [-7.67, 2.22, 13.52], [-7.67, 0.0, 14.3], [-5.76, 1.11, 15.09], [-7.67, 0.0, 16.65], [-5.76, 1.11, 17.44], [-7.67, 2.22, 18.22], [-5.77, 1.12, 19.78], [-7.68, 2.2, 20.56], [-7.64, -0.07, 21.37], [-7.58, 2.15, 22.84], [-7.67, -0.03, 23.7], [-5.84, 1.3, 24.67], [-3.83, 0.0, 7.24], [-1.92, 1.11, 8.04], [-3.83, 2.22, 8.83], [-1.92, 1.11, 10.38], [-3.84, 2.21, 11.16], [-3.84, -0.0, 11.95], [-3.84, 2.22, 13.52], [-3.84, 0.0, 14.3], [-1.92, 1.11, 15.09], [-3.84, 0.0, 16.65], [-1.92, 1.11, 17.44], [-3.84, 2.22, 18.22], [-1.9, 1.12, 19.78], [-3.83, 2.21, 20.54], [-3.84, 0.02, 21.31], [-3.83, 2.16, 22.82], [-3.83, 0.17, 23.85], [-1.81, 1.32, 24.68], [-5.75, 3.33, 7.24], [-3.84, 4.43, 8.04], [-5.75, -1.11, 8.83], [-3.84, 4.43, 10.38], [-5.76, -1.11, 11.16], [-5.76, 3.32, 11.95], [-5.76, -1.11, 13.52], [-5.76, 3.32, 14.3], [-3.84, 4.43, 15.09], [-5.76, 3.32, 16.65], [-3.84, 4.43, 17.44], [-5.76, -1.11, 18.22], [-3.83, 4.44, 19.77], [-5.72, -1.09, 20.57], [-5.73, 3.37, 21.34], [-5.56, -1.04, 23.04], [-5.79, 3.34, 23.63], [-3.82, 3.57, 24.82], [-9.59, -3.32, 7.24], [-7.67, -2.22, 8.04], [-9.59, -1.11, 8.83], [-7.67, -2.22, 10.38], [-0.0, 2.21, 11.16], [-9.59, 3.32, 11.95], [-9.59, -1.11, 13.52], [0.0, 0.0, 14.3], [-7.67, -2.22, 15.09], [0.0, 0.0, 16.65], [-7.67, -2.22, 17.44], [-9.59, -1.11, 18.22], [-7.68, -2.23, 19.78], [0.01, 2.2, 20.56], [-0.03, 6.58, 21.37], [-9.66, -1.18, 22.84], [-9.56, -3.36, 23.7], [-7.66, -2.23, 24.14], [-1.91, 3.33, 7.24], [-9.59, 1.11, 8.04], [-1.91, 5.54, 8.83], [-9.59, 1.11, 10.38], [-1.92, 5.54, 11.16], [-1.92, 3.32, 11.95], [-1.92, 5.54, 13.52], [-1.92, 3.32, 14.3], [-9.59, 1.11, 15.09], [-1.92, 3.32, 16.65], [0.0, 4.43, 17.44], [-1.92, 5.54, 18.22], [0.01, 4.41, 19.79], [-1.94, 5.56, 20.57], [-1.92, 3.37, 21.34], [-2.1, 5.61, 23.04], [-1.85, 3.35, 23.62], [-9.58, 1.09, 24.13], [-6.22, -1.78, 36.06], [-6.23, 3.21, 33.9], [-6.23, -1.78, 31.57], [-6.22, 3.2, 29.27], [-6.26, -1.73, 27.15], [-3.82, 3.2, 36.06], [-3.83, 1.54, 33.9], [-3.83, 3.21, 31.57], [-3.84, 1.59, 29.29], [-3.84, 3.35, 26.89], [-8.62, 3.2, 36.06], [-8.63, 1.54, 33.9], [-8.63, 3.21, 31.57], [-8.63, 1.54, 29.32], [-8.57, 3.19, 27.17], [-6.22, 1.54, 36.06], [-6.23, -0.12, 33.9], [-6.23, 1.55, 31.57], [-6.22, -0.1, 29.3], [-6.2, 1.46, 26.88], [-3.82, -0.12, 36.06], [-3.83, 4.87, 33.9], [-3.83, -0.12, 31.57], [-3.83, 4.86, 29.32], [-3.83, -0.13, 27.26], [-1.42, 4.87, 36.06], [-1.43, 3.21, 33.9], [-1.43, 4.87, 31.57], [-1.45, 3.2, 29.26], [-1.4, 4.95, 27.16], [-8.62, -0.12, 36.06], [-8.63, -1.78, 33.9], [-8.63, -0.12, 31.57], [-8.63, -1.79, 29.32], [-8.69, -0.14, 27.18], [-1.42, 1.54, 36.06], [-1.43, -0.12, 33.9], [-1.43, 1.55, 31.57], [-1.43, -0.1, 29.31], [-1.45, 1.44, 26.86]], "largest_force_eV_per_A": 0.071}, "run_times": ["structure search with the learned potential PET-MAD and D3 (130 atoms): 170 s on 16 vCPUs (Intel Xeon).", "r²SCAN+rVV10 potentials and edges of a bulk crystal in our DFT code (3 atoms): 9 s on 16 vCPUs (Intel Xeon).", "HSE06 band edges of a bulk crystal in our DFT code (3 atoms): 5 s on 16 vCPUs (Intel Xeon).", "r²SCAN+rVV10 relaxation of a slab in our DFT code, 3 runs (40 to 130 atoms): 54 to 944 s each on 16 vCPUs (AMD EPYC).", "r²SCAN+rVV10 single point of a slab in our DFT code, 3 runs (40 to 130 atoms): 96 to 321 s each on 16 vCPUs (AMD EPYC)."]}